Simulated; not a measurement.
{"formula": "Ir2ZrSn", "space_group": "P6_3/mmc", "property": "plasma frequency and Fermi velocity", "method": {"name": "r²SCAN", "program": "The DFT code and BoltzTraP2 26.3.1", "known_error": "In our tests on 28 metals, its plasma frequencies missed the measured ones by 13% in the median and were mostly too high, most of all in the magnets Fe and FeSn, at 1.7 and 2.6 times the measured."}, "notes": ["BoltzTraP2 interpolated the bands from 135 irreducible k-points. The sums over the Fermi surface are at 300 K, without spin–orbit coupling. The plasma frequency is Drude's, unscreened. All electrons are taken to have one mean free path λ, which isn't calculated. Correlations that make electrons heavier are left out."], "structure": {"cell": {"a": 4.391, "c": 8.732}, "sites": [["Zr", "2c", "1/3", "2/3", 0.25], ["Ir", "4f", "1/3", "2/3", 0.5971], ["Sn", "2a", 0, 0, 0]], "relaxed_in": "r²SCAN", "starting_structure": "a guess, made by putting other elements into a known structure and scaling its cell"}, "values": {"plasma_frequency_eV": 4.35, "rms_fermi_velocity_1e5_m_per_s": 4.55, "resistivity_times_mean_free_path_1e-16_ohm_m2": 13.3, "lowest_plasma_frequency_eV": 3.43, "highest_plasma_frequency_eV": 4.75, "resistivity_times_mean_free_path_along_best_axis_1e-16_ohm_m2": 11.7, "resistivity_times_mean_free_path_along_worst_axis_1e-16_ohm_m2": 18.7}, "ground_state": {"method": "r²SCAN", "program": "dft", "energy_above_hull_meV_per_atom": 86, "magnetic_order": "none"}, "notes_on_the_results": {"notes": ["The plasma frequency is 4.75 eV in the ab plane and 3.43 along c, with a root mean square of 4.35. On their own k-mesh, these sums have 0.64 states per eV and atom at the Fermi level.", "The resistivity times λ is 11.7 × 10⁻¹⁶ Ω m² in the ab plane and 18.7 along c, with a harmonic mean of 13.3."]}, "run_times": {"this_property": ["r²SCAN single point with band energies, 2 runs (8 atoms, 405 k-points): 16 s (bands at 64 k-points) and 22 s (bands at 135 k-points) on 4 vCPUs (AMD EPYC).", "r²SCAN single point with band energies (8 atoms, 405 k-points, bands at 320 k-points): 11 s on 16 vCPUs (AMD EPYC).", "BoltzTraP2, band interpolation and Boltzmann transport, 2 runs (8 atoms, 7 bands): 6 s (64 irreducible k-points) and 6 s (135 irreducible k-points) on 4 vCPUs (AMD EPYC).", "Together these used 6.3 vCPU-minutes."]}}